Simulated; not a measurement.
{"material": "amorphous Ge₃₇Si₁₀S₅₃", "family": "chalcogenide glasses", "design": {"Ge": 37, "As": 0, "Sb": 0, "Si": 10, "Ga": 0, "chalcogens": {"S": 100}}, "nominal_atomic_percent": {"Ge": 37, "Si": 10, "S": 53.0}, "method": "One small cell of this glass, which a learned potential quenched from the melt. r²SCAN-D3 in the DFT code relaxed the atoms without spin, in a cell whose volume the potential had set, and HSE06 was run on the result. A gap lies between a cell's highest filled and lowest empty levels at Γ. The gap without tail states leaves about four orbitals per hundred atoms out of each band. The formation energy is from the elements' crystals, with no correction. The quench is many orders of magnitude faster than any real melt's, and the glass has no hydrogen or pores, so a deposited film may be denser or lighter. This composition may crystallise or unmix when it is really melted. In tests r²SCAN-D3 lowered the potential's resting cells by 20 to 75 meV/atom, so the potential's structures are approximate.", "check_against_measurements": "None of these values has been checked against measurements.", "atoms_in_the_cell": {"Ge": 30, "S": 43, "Si": 8}, "shows_crystalline_order": false, "formation_energy_ev_per_atom": -0.307, "r2scan_gap_ev": 0.346, "r2scan_gap_without_tail_states_ev": 2.031, "hse06_gap_ev": 0.492, "hse06_gap_without_tail_states_ev": 2.454, "relaxation": {"converged": true, "steps": 8, "energy_change_ev": -1.677, "largest_force_left_ev_per_angstrom": 0.048}, "structure_from_the_learned_potential": {"cubic_cell_side_angstrom": 12.677, "positions_angstrom": {"Ge": [[1.325, 10.357, 7.904], [10.248, 7.695, 0.039], [11.256, 12.109, 8.269], [6.844, 9.633, 0.7], [9.478, 4.102, 6.452], [2.263, 8.198, 6.907], [5.034, 5.436, 7.741], [7.543, 9.003, 8.472], [6.77, 7.462, 2.137], [6.879, 1.864, 11.954], [0.123, 9.615, 1.845], [5.141, 0.808, 9.092], [7.457, 10.716, 4.498], [3.394, 5.559, 3.193], [7.018, 10.827, 11.117], [3.603, 7.404, 4.892], [0.75, 2.943, 0.871], [5.433, 4.642, 2.017], [11.803, 11.742, 0.9], [9.946, 2.968, 3.197], [1.46, 8.265, 0.202], [1.742, 6.066, 1.381], [8.86, 12.019, 9.601], [12.552, 4.771, 4.268], [6.606, 10.869, 6.835], [4.462, 3.036, 5.969], [7.225, 4.798, 0.057], [8.293, 2.968, 9.147], [6.43, 11.421, 2.366], [3.423, 12.495, 5.42]], "S": [[9.037, 8.154, 10.645], [4.737, 9.152, 3.947], [9.21, 9.793, 1.012], [10.161, 5.061, 4.315], [8.049, 8.368, 4.03], [2.016, 10.285, 10.132], [12.07, 12.627, 6.153], [7.298, 6.564, 8.268], [9.006, 1.335, 10.792], [11.532, 3.288, 7.259], [7.596, 0.721, 2.09], [0.217, 6.457, 10.454], [6.032, 2.917, 9.908], [12.453, 5.0, 1.844], [6.091, 6.353, 11.477], [12.231, 2.334, 3.924], [1.583, 10.217, 3.475], [9.703, 11.151, 4.219], [0.189, 0.502, 9.519], [9.032, 4.712, 10.765], [11.393, 10.726, 11.486], [0.574, 6.655, 7.01], [4.638, 2.467, 1.659], [4.372, 10.994, 7.002], [2.799, 3.814, 4.461], [3.616, 8.934, 0.716], [7.301, 0.12, 7.98], [4.229, 11.968, 2.131], [9.206, 1.92, 5.311], [8.64, 6.283, 1.268], [1.815, 3.979, 9.09], [5.468, 6.634, 5.842], [2.938, 1.565, 6.901], [3.312, 7.224, 8.793], [1.284, 12.327, 0.098], [11.77, 9.909, 8.119], [11.434, 8.258, 3.123], [6.886, 3.868, 3.622], [5.753, 9.511, 9.796], [5.645, 1.028, 4.91], [5.537, 12.588, 11.335], [2.475, 4.481, 12.456], [12.093, 3.262, 11.666]], "Si": [[9.686, 9.398, 3.082], [3.459, 10.046, 2.519], [1.507, 6.055, 8.79], [0.921, 4.505, 10.956], [6.139, 1.958, 3.053], [11.298, 1.833, 5.777], [0.56, 11.621, 10.922], [7.856, 6.427, 10.313]]}}, "structure_relaxed_by_dft": {"cubic_cell_side_angstrom": 12.677, "positions_angstrom": {"Ge": [[1.364, 10.489, 7.932], [10.325, 7.557, 0.188], [11.212, 11.861, 8.36], [7.178, 9.672, 0.737], [9.188, 4.289, 6.536], [2.201, 8.234, 6.808], [5.28, 5.678, 7.797], [7.942, 9.167, 8.425], [6.691, 7.47, 2.071], [6.878, 1.79, 11.762], [0.055, 9.873, 1.952], [5.189, 0.444, 8.963], [7.347, 10.688, 4.416], [3.32, 5.559, 3.264], [7.243, 10.725, 11.135], [3.659, 7.402, 4.891], [0.727, 2.886, 0.914], [5.329, 4.711, 1.82], [11.759, 12.012, 0.826], [9.545, 3.287, 3.315], [1.336, 8.344, 0.344], [1.517, 6.057, 1.486], [8.917, 11.919, 9.517], [12.347, 4.793, 4.322], [6.566, 10.549, 6.792], [4.462, 3.145, 6.028], [7.3, 4.736, 0.011], [8.321, 2.856, 9.043], [6.507, 11.491, 2.231], [3.395, 12.617, 5.484]], "S": [[9.289, 8.046, 10.789], [4.749, 9.173, 3.953], [9.464, 9.679, 1.115], [9.957, 5.302, 4.471], [7.997, 8.418, 4.043], [1.931, 9.986, 10.186], [11.681, 0.03, 6.296], [7.665, 6.814, 8.176], [9.051, 1.202, 10.733], [11.314, 3.497, 7.333], [7.496, 0.84, 2.053], [0.314, 6.461, 10.429], [6.011, 2.677, 9.627], [12.243, 4.927, 1.818], [6.206, 6.253, 11.321], [11.977, 2.412, 4.02], [1.644, 10.348, 3.506], [9.571, 11.25, 4.196], [0.185, 0.261, 9.462], [9.092, 4.604, 10.601], [11.374, 10.698, 11.554], [0.609, 6.548, 6.952], [4.481, 2.524, 1.573], [4.379, 10.924, 6.93], [2.696, 3.876, 4.592], [3.535, 8.752, 0.81], [7.388, 12.522, 7.832], [4.322, 11.94, 2.051], [8.944, 2.104, 5.406], [8.629, 6.282, 1.331], [2.04, 4.019, 9.158], [5.578, 6.704, 5.794], [3.167, 1.58, 7.111], [3.382, 7.246, 8.607], [1.332, 12.303, 0.049], [11.774, 9.77, 7.966], [11.577, 8.385, 3.391], [6.689, 3.952, 3.58], [6.083, 9.486, 9.736], [5.495, 1.145, 4.89], [5.739, 12.421, 11.389], [2.396, 4.559, 12.594], [12.274, 3.059, 11.538]], "Si": [[9.75, 9.387, 3.252], [3.468, 10.043, 2.5], [1.578, 6.048, 8.734], [0.966, 4.494, 10.939], [5.955, 2.028, 2.986], [11.05, 1.988, 5.911], [0.591, 11.44, 10.95], [8.028, 6.425, 10.257]]}}, "run_times": ["a learned potential's quench at 0.5 K/ps in LAMMPS, 4 melts to a run, 4 runs (400 atoms): 5,573 to 8,247 s each on 4 vCPUs (AMD EPYC, Intel Xeon).", "a learned potential's quench of 6 small cells in LAMMPS (81 atoms): 250 s on 4 vCPUs (AMD EPYC).", "r²SCAN-D3 relaxation, 6 runs (79 to 81 atoms): 90 to 247 s each on 16 vCPUs (AMD EPYC, Intel Xeon).", "r²SCAN-D3 single point, 6 runs (79 to 81 atoms): 7 to 16 s each on 16 vCPUs (AMD EPYC, Intel Xeon).", "HSE06 single point, 6 runs (79 to 81 atoms): 15 to 50 s each on 16 vCPUs (AMD EPYC, Intel Xeon)."]}